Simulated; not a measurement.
{"formula": "AuMo6Se6", "space_group": "C2/m", "property": "orbital make-up of the electronic states", "method": {"name": "r²SCAN+rVV10, with Löwdin's projections of the states", "program": "our DFT code", "known_error": "In our tests on 61 crystals, our DFT code and VASP agreed within 0.05 eV on a centre and 1 point on a share nine times in ten, but another choice of orbitals often changes a share by 10 to 60% of itself, and typically moves a centre by 0.1 eV, or by 0.3 for an early metal's d and 0.7 for a metal's p."}, "notes": ["Our DFT code projects the states on free atoms' orbitals, made orthogonal by Löwdin's method, and our own script averages over energy, so counts and shares are approximate.", "A shell's centre is the mean energy of the middle 80% of its filled states, over all its element's atoms, and its marks are the means around their 10% and 90% points. Its count includes its share of the bonds, so a formally empty shell has one too.", "Energies are from the Fermi level, and states are counted down to −12 eV, or −17 for Mo 4d and Se 4p. A shell may have gaps between its marks, so its centre is a mean and needn't be a level. Weight in a distant band can pull a mark far out, and the centre too.", "Densities of states are of both spins, and are converged to about 5%, except beside narrow peaks and in dips. Those at the Fermi level are averaged over about 0.1 eV, so beside a steep edge they take in its tail.", "The rest of the states lies in shells that aren't named, such as most elements' outer s, or in no orbital, as between the atoms. Most metals' empty p shells aren't projected on, so their neighbours' counts and shares take in part of that weight.", "These states are calculated without spin–orbit coupling, which would split Au 5d and Se 4p."], "structure": {"cell": {"a": 16.332, "b": 4.471, "c": 8.809, "beta": 118.91}, "sites": [["Au", "2a", 0, 0, 0], ["Mo", "4i", 0.1431, 0, 0.3815], ["Mo", "4i", 0.2916, 0, 0.6971], ["Mo", "4i", 0.3143, 0, 0.4189], ["Se", "4i", 0.124, 0, 0.6575], ["Se", "4i", 0.1721, 0, 0.0996], ["Se", "4i", 0.4595, 0, 0.72]], "relaxed_in": "r²SCAN+rVV10", "starting_structure": "a guess, made by putting other elements into a known structure and scaling its cell"}, "values": {"filled_shells": {"Au 5d": {"electrons_per_atom": 9.6, "centre_eV": -3.56, "lower_mark_eV": -5.2, "upper_mark_eV": -1.6}, "Mo 4d": {"electrons_per_atom": 5.1, "centre_eV": -2.31, "lower_mark_eV": -5.3, "upper_mark_eV": -0.5}, "Se 4p": {"electrons_per_atom": 4.4, "centre_eV": -3.13, "lower_mark_eV": -5.2, "upper_mark_eV": -0.7}}, "states_at_the_fermi_level_per_eV_per_atom": 0.38, "mean_states_per_eV_per_atom_in_ranges_from_the_fermi_level": {"−1.5 to 0 eV": 1.03, "−0.3 to 0 eV": 0.53, "0 to 0.3 eV": 0.15, "0 to 1.5 eV": 0.14}, "shares_at_the_fermi_level_percent": {"Mo 4d": 60, "Se 4p": 33, "Au 5d": 4, "the rest": 3}, "states_at_the_fermi_level_per_eV_per_atom_of_its_element": {"Au 5d": 0.22, "Mo 4d": 0.49, "Se 4p": 0.27}}, "ground_state": {"method": "r²SCAN+rVV10", "program": "our DFT code", "energy_above_hull_meV_per_atom": 117, "magnetic_order": "none"}, "notes_on_the_results": {"notes": ["Within 1.5 eV of the Fermi level the density of states, per eV and atom and averaged over about 0.1 eV, is highest (1.43) at −1.15 eV. It stays above half of that from −2.28 to −0.33 eV, which reaches beyond those 1.5 eV. Unaveraged, it is under 0.002, as in a gap or a very light band, from about +0.83 to +1.13 eV."]}, "run_times": {"this_property": ["Our DFT code, r²SCAN+rVV10 single point with density of states (13 atoms, 320 k-points, 2,025-point k-mesh for the density of states): 3.5 min on 16 vCPUs (Intel Xeon)."]}}